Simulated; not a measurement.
{"material": "Pnma TiSi(110) on Fm-3m AgCl(100)", "family": "metals on semiconductors and insulators", "design": {"substrate": "AgCl", "film": "TiSi", "fit": 1}, "method": "One abrupt interface between two stoichiometric slabs in vacuum, at 0 K, with the film strained to the substrate. Indices are on the axes of each space group's standard setting. Each crystal was relaxed beforehand in r²SCAN+rVV10 in VASP. The learned potential PET-MAD ranked its faces and endings, and with D3 chose the arrangement, and but for magnetic metals and some other magnets set the film's thinning and inner displacements and each slab's far face, which DFT holds as they are. r²SCAN+rVV10 in our DFT code (PAW, 480 eV, dipole correction) relaxed up to 6 Å on each side of the interface, and the same atoms of each slab alone, for up to three pairs of endings. The values are those of the pair with the highest work of separation less the cost of its two cuts, which is the potential's less what the bare slabs gain in DFT. Band edges are those of the unstrained bulk crystals in HSE06, plus any spin–orbit shift from r²SCAN in VASP, lined up by the atoms' potentials in each slab's middle, and followed to the interface along any field there.", "check_against_measurements": {"summary": "The barriers were compared with published measurements on 249 pairs, whatever face was measured and with a pair's two barriers related by its measured gap, and were 0.45 eV off for electrons and 0.53 for holes (root mean square), with the largest misses on wide gaps. Their differences between two substrates under one metal beat predicting none, though for electrons only narrowly without the gaps of over 5 eV, but those between two metals on one substrate didn't: they were 0.44 eV off against 0.38, though 70% of those measured at 0.2 eV or more had the right sign. The works were compared with those of 62 pairs, mostly from liquid drops on ceramics or glass and then raised by 28% (the median by which the solid metals' calculated surface energies exceed their liquids' measured surface tensions), and were 0.76 J/m² too high on average, most of all on nitrides, SiC and diamond, and their differences were worse than predicting none (1.04 against 0.54 J/m²). The dipole is unchecked. Where two metals' barriers were calculated to differ by 0.65 eV or more, the measured difference was typically a third of that, so a ranking of metals is the calculation's, and may not hold in real contacts. The 25 electron barriers that were calculated at 0.6 eV or less, with 1.5 eV or more for holes, were 0.5 eV too low on average. About a fifth of the library was added after this comparison: most of its magnets, ordered alloys and semimetals, every crystal of over 24 atoms, and those with Pr, Nd or a noble gas. Eleven electron barriers with those metals, seven of them Cr's, were then 0.77 eV off, or 0.43 without Cr on BN, which was 2.2 eV too low. Three more were stopped unfinished.", "properties": {"electron barrier": {"bar": "missed, with an error in a change of substrate of 0.63 eV, against a bar of 0.40 and 1.31 for predicting no change", "least_change_taken_as_resolved": "0.65 eV"}, "hole barrier": {"bar": "missed, with an error in a change of substrate of 0.80 eV, against a bar of 0.40 and 1.71 for predicting no change", "least_change_taken_as_resolved": "0.8 eV"}}, "failed": {"a barrier's change between two metals on one substrate": "an error of 0.44 eV, against a bar of 0.40 and 0.38 for predicting no change", "work of separation": "an error in a change of 1.04 J/m², against a bar of 0.45 and 0.54 for predicting no change"}}, "known_limit": "Against measurements of liquid metals on crystals with a gap, this method's works of separation did worse than predicting no change. They are those of ideal, clean faces, and can be many times the measured ones, above all on diamond, SiC and nitrides. Our DFT code often warns that a k-mesh, which is shifted off Γ, lacks the crystal's symmetry. For 107 bulk crystals with that warning, the HSE06 gaps were within 0.1 eV of VASP's. Its effect on the slabs is untested.", "warnings": ["Nothing tests how far the two crystals would react in time, or whether this interface could be grown. Other faces, endings or oxygen contents can give very different values."], "caution": "Some of these results are doubtful; see the notes after them.", "substrate": {"formula": "AgCl", "space_group": "Fm-3m", "lattice_lengths_A": [5.502, 5.502, 5.502], "face": "(100)", "cells_in_the_ending": 1, "outer_planes_before_relaxing": "AgCl, AgCl at 2.8 Å", "on_the_relaxed_bare_face": "each element's outermost atom lies at a depth of 0.0 Å for Cl and 0.4 Å for Ag", "hse06_gap_eV": 2.36, "r2scan_rvv10_gap_without_spin_orbit_coupling_eV": 1.42, "spin_orbit_coupling_included": true, "bare_ionisation_energy_eV": 6.37, "bare_electron_affinity_eV": 4.01}, "film": {"formula": "TiSi", "space_group": "Pnma", "lattice_lengths_A": [6.5, 3.627, 4.988], "face": "(110)", "cells_in_the_ending": 1, "outer_planes_before_relaxing": "Si, Ti at 0.4 Å, Ti at 0.9 Å, Si₂ at 1.4 Å (the cut goes through a plane of Si₂, and leaves it partly filled, with Si)", "on_the_relaxed_bare_face": "each element's outermost atom lies at a depth of 0.0 Å for Si and 0.6 Å for Ti", "note": "The lattice lengths are the unstrained crystal's, and the bare levels the strained film's.", "bare_work_function_eV": 4.41}, "fit": "3 cells of TiSi(110) on 8 of AgCl(100), with [1-10] along [011], in 121.1 Å² and 224 atoms; the film is strained by +4.5% and +4.0% in the plane and −1.7% along its normal", "values": {"electron_barrier_eV": 0.62, "hole_barrier_eV": 1.74, "work_of_separation_J_per_m2": 1.42, "shortest_distance_across_A": 2.16, "interface_dipole_eV": -0.22}, "standard_errors": {"work_of_separation_J_per_m2": 0.04, "electron_barrier_eV": 0.49, "hole_barrier_eV": 0.49, "interface_dipole_eV": 0.59, "shortest_distance_across_A": 0.06}, "definitions": {"electron_barrier_eV": "The substrate's conduction edge less the Fermi level.", "hole_barrier_eV": "The Fermi level less the substrate's valence edge.", "work_of_separation_J_per_m2": "The energy to part the interface into two relaxed slabs, with the film still strained.", "shortest_distance_across_A": "The shortest distance between an atom of the substrate and one of the film.", "interface_dipole_eV": "How far joining raises the film's levels against the substrate's, from where a common vacuum level puts them.", "standard_errors": "Rough allowances for tied endings, a field in a slab, charge in r²SCAN's bands or a semimetal's gap on the k-mesh. They aren't statistical, and leave out the method's own error."}, "search": ["the learned potential PET-MAD, with D3's dispersion, relaxed 32 placings of 2 pairs of endings, and has a work of separation of 1.50 J/m² for this one", "AgCl ends, before relaxing and in one cell of its face, in AgCl, AgCl at 2.8 Å", "TiSi ends, before relaxing and in one cell of its face, in Si, Ti at 0.4 Å, Ti at 0.9 Å, Si₂ at 1.4 Å (the cut goes through a plane of Si₂, and leaves it partly filled, with Si)"], "other_endings": ["in the same DFT with TiSi ending in Ti, Si₂ at 0.6 Å, Ti at 1.1 Å, Ti at 1.6 Å, which ranks 0.02 J/m² behind: electron barrier 1.59 eV, hole barrier 0.77 eV, dipole −1.41 eV and work of separation 1.34 J/m², with a bare work function of 4.20 eV for TiSi and Ti–Cl nearest across (its joined cell's furthest atom, of Ag, moved 2.31 Å; less sure, for a rearranged joined cell and the start of a reaction or of mixing)", "another pair of endings ties with the first, in this ranking or in the potential's alone, so its values could have come first"], "bonding": "shortest distance across 2.16 Å (Si–Cl, the film's atom first); contacts within 1.17 times their covalent radii and 0.7 Å of both atoms' shortest: Si–Cl 0.8 per nm² at 2.16 Å, Si–Ag 8.3 per nm² at 2.39–2.78 Å, Ti–Cl 4.1 per nm² at 2.40–2.70 Å, Ti–Ag 11.6 per nm² at 2.73–3.15 Å", "structure": {"cell_A": [[7.781, 0.0, 0.0], [0.0, 15.562, 0.0], [0.0, 0.0, 48.0]], "symbols": "Ag Cl Ag Cl Ag Cl Ag Cl Ag Cl Ag Cl Ag Cl Ag Cl Ag Cl Ag Cl Ag Cl Ag Cl Ag Cl Ag Cl Ag Cl Ag Cl Ag Cl Ag Cl Ag Cl Ag Cl Ag Cl Ag Cl Ag Cl Ag Cl Ag Cl Ag Cl Ag Cl Ag Cl Ag Cl Ag Cl Ag Cl Ag Cl Ag Cl Ag Cl Ag Cl Ag Cl Ag Cl Ag Cl Ag Cl Ag Cl Ag Cl Ag Cl Ag Cl Ag Cl Ag Cl Ag Cl Ag Cl Ag Cl Ag Cl Ag Cl Ag Cl Ag Cl Ag Cl Ag Cl Ag Cl Ag Cl Ag Cl Ag Cl Ag Cl Ag Cl Ag Cl Ag Cl Ag Cl Ag Cl Si Ti Ti Si Si Ti Ti Si Si Ti Ti Si Si Ti Ti Si Si Ti Ti Si Si Ti Ti Si Si Ti Ti Si Si Ti Ti Si Si Ti Ti Si Si Ti Ti Si Si Ti Ti Si Si Ti Ti Si Si Ti Ti Si Si Ti Ti Si Si Ti Ti Si Si Ti Ti Si Si Ti Ti Si Si Ti Ti Si Si Ti Ti Si Si Ti Ti Si Si Ti Ti Si Si Ti Ti Si Si Ti Ti Si Si Ti Ti Si", "substrate_atoms": 128, "positions_from_the_learned_potential_A": [[1.95, 1.97, 7.57], [0.01, 0.03, 7.36], [0.02, 0.02, 10.14], [1.97, 1.97, 10.27], [1.95, 1.95, 12.99], [0.0, 0.0, 12.99], [0.0, 0.0, 15.74], [1.95, 1.95, 15.74], [1.95, 1.95, 18.49], [0.0, 0.0, 18.49], [0.0, 0.0, 21.24], [1.95, 1.95, 21.24], [1.96, 2.01, 24.03], [7.77, 15.52, 23.94], [0.57, 15.38, 26.37], [2.62, 2.92, 26.68], [1.95, 5.86, 7.57], [0.01, 3.92, 7.36], [0.02, 3.91, 10.14], [1.97, 5.86, 10.27], [1.95, 5.84, 12.99], [0.0, 3.89, 12.99], [0.0, 3.89, 15.74], [1.95, 5.84, 15.74], [1.95, 5.84, 18.49], [0.0, 3.89, 18.49], [0.0, 3.89, 21.24], [1.95, 5.84, 21.24], [1.75, 5.92, 23.88], [7.76, 3.84, 24.3], [7.66, 3.58, 27.02], [2.0, 6.04, 26.57], [1.95, 9.75, 7.57], [0.01, 7.81, 7.36], [0.02, 7.8, 10.14], [1.97, 9.75, 10.27], [1.95, 9.73, 12.99], [0.0, 7.78, 12.99], [0.0, 7.78, 15.74], [1.95, 9.73, 15.74], [1.95, 9.73, 18.49], [0.0, 7.78, 18.49], [0.0, 7.78, 21.24], [1.95, 9.73, 21.24], [1.96, 9.77, 24.09], [7.74, 8.02, 24.36], [7.65, 7.94, 27.05], [2.85, 9.02, 26.77], [1.95, 13.64, 7.57], [0.01, 11.7, 7.36], [0.02, 11.69, 10.14], [1.97, 13.64, 10.27], [1.95, 13.62, 12.99], [0.0, 11.67, 12.99], [0.0, 11.67, 15.74], [1.95, 13.62, 15.74], [1.95, 13.62, 18.49], [0.0, 11.67, 18.49], [0.0, 11.67, 21.24], [1.95, 13.62, 21.24], [1.97, 13.58, 24.08], [7.65, 11.81, 23.99], [0.72, 12.07, 26.34], [3.26, 13.7, 26.83], [5.84, 1.97, 7.57], [3.9, 0.03, 7.36], [3.91, 0.02, 10.14], [5.86, 1.97, 10.27], [5.84, 1.95, 12.99], [3.89, 0.0, 12.99], [3.89, 0.0, 15.74], [5.84, 1.95, 15.74], [5.84, 1.95, 18.49], [3.89, 0.0, 18.49], [3.89, 0.0, 21.24], [5.84, 1.95, 21.24], [5.61, 2.1, 23.88], [3.73, 15.56, 23.94], [3.84, 0.63, 28.16], [5.74, 1.43, 26.38], [5.84, 5.86, 7.57], [3.9, 3.92, 7.36], [3.91, 3.91, 10.14], [5.86, 5.86, 10.27], [5.84, 5.84, 12.99], [3.89, 3.89, 12.99], [3.89, 3.89, 15.74], [5.84, 5.84, 15.74], [5.84, 5.84, 18.49], [3.89, 3.89, 18.49], [3.89, 3.89, 21.24], [5.84, 5.84, 21.24], [5.83, 5.86, 23.98], [3.78, 4.04, 23.85], [4.92, 3.32, 27.93], [5.6, 5.77, 26.63], [5.84, 9.75, 7.57], [3.9, 7.81, 7.36], [3.91, 7.8, 10.14], [5.86, 9.75, 10.27], [5.84, 9.73, 12.99], [3.89, 7.78, 12.99], [3.89, 7.78, 15.74], [5.84, 9.73, 15.74], [5.84, 9.73, 18.49], [3.89, 7.78, 18.49], [3.89, 7.78, 21.24], [5.84, 9.73, 21.24], [5.67, 9.71, 24.12], [3.85, 7.76, 23.89], [4.91, 7.88, 28.04], [6.03, 10.3, 26.93], [5.84, 13.64, 7.57], [3.9, 11.7, 7.36], [3.91, 11.69, 10.14], [5.86, 13.64, 10.27], [5.84, 13.62, 12.99], [3.89, 11.67, 12.99], [3.89, 11.67, 15.74], [5.84, 13.62, 15.74], [5.84, 13.62, 18.49], [3.89, 11.67, 18.49], [3.89, 11.67, 21.24], [5.84, 13.62, 21.24], [5.64, 13.73, 24.14], [3.86, 11.66, 24.06], [3.85, 11.28, 28.19], [6.34, 13.75, 27.13], [5.64, 3.12, 40.64], [5.04, 5.77, 40.04], [7.78, 1.82, 39.53], [7.18, 4.46, 39.48], [2.62, 1.83, 39.22], [1.84, 4.39, 38.57], [4.81, 3.14, 38.18], [3.99, 5.64, 37.79], [7.35, 3.09, 37.45], [6.57, 5.75, 37.11], [1.8, 1.86, 36.65], [0.99, 4.57, 36.21], [4.33, 1.96, 35.94], [3.54, 4.43, 35.55], [6.5, 3.15, 35.07], [5.72, 5.64, 34.69], [1.3, 3.06, 34.39], [0.53, 5.75, 34.01], [3.5, 1.84, 33.54], [2.7, 4.56, 33.13], [6.06, 1.95, 32.86], [5.26, 4.43, 32.45], [0.46, 3.14, 31.95], [7.48, 5.69, 31.62], [3.03, 3.04, 31.3], [2.21, 5.77, 30.88], [5.19, 1.82, 30.53], [4.35, 4.56, 29.96], [7.55, 1.96, 29.56], [6.92, 4.49, 29.56], [2.02, 3.08, 29.02], [1.26, 5.55, 28.53], [5.64, 8.31, 40.64], [5.04, 10.96, 40.04], [7.78, 7.01, 39.53], [7.18, 9.65, 39.48], [2.62, 7.02, 39.22], [1.84, 9.58, 38.57], [4.81, 8.33, 38.18], [3.99, 10.83, 37.79], [7.35, 8.28, 37.45], [6.57, 10.94, 37.11], [1.8, 7.05, 36.65], [0.99, 9.76, 36.21], [4.33, 7.15, 35.94], [3.54, 9.62, 35.55], [6.5, 8.33, 35.07], [5.72, 10.83, 34.69], [1.3, 8.24, 34.39], [0.53, 10.94, 34.01], [3.5, 7.03, 33.54], [2.7, 9.74, 33.12], [6.07, 7.16, 32.89], [5.24, 9.63, 32.45], [0.45, 8.35, 31.92], [7.46, 10.85, 31.6], [3.01, 8.22, 31.29], [2.25, 10.94, 30.85], [5.22, 6.99, 30.6], [4.46, 9.6, 30.0], [7.58, 7.14, 29.52], [6.98, 9.71, 29.34], [2.0, 8.5, 28.99], [1.27, 11.01, 28.44], [5.64, 13.49, 40.64], [5.04, 0.59, 40.04], [7.78, 12.19, 39.53], [7.18, 14.84, 39.48], [2.62, 12.21, 39.22], [1.84, 14.77, 38.57], [4.81, 13.52, 38.18], [3.99, 0.45, 37.79], [7.35, 13.47, 37.45], [6.57, 0.57, 37.11], [1.8, 12.24, 36.65], [0.99, 14.95, 36.21], [4.33, 12.33, 35.94], [3.54, 14.81, 35.55], [6.5, 13.52, 35.07], [5.72, 0.46, 34.69], [1.3, 13.43, 34.39], [0.53, 0.56, 34.01], [3.49, 12.22, 33.53], [2.7, 14.92, 33.13], [6.05, 12.34, 32.88], [5.25, 14.81, 32.48], [0.45, 13.54, 32.0], [7.45, 0.47, 31.56], [2.99, 13.42, 31.27], [2.26, 0.56, 30.89], [5.2, 12.2, 30.57], [4.5, 14.76, 30.04], [7.66, 12.33, 29.73], [6.95, 14.79, 29.31], [2.06, 13.57, 28.91], [1.28, 0.52, 28.54]], "relaxed_positions_A": [[1.95, 1.97, 7.57], [0.01, 0.03, 7.36], [0.02, 0.02, 10.14], [1.97, 1.97, 10.27], [1.95, 1.95, 12.99], [0.0, 0.0, 12.99], [0.0, 0.0, 15.74], [1.95, 1.95, 15.74], [1.95, 1.95, 18.49], [0.0, 0.0, 18.49], [0.0, 0.0, 21.24], [1.95, 1.95, 21.24], [1.93, 1.97, 24.09], [7.72, 15.48, 23.89], [0.59, 15.61, 26.29], [2.69, 2.93, 26.7], [1.95, 5.86, 7.57], [0.01, 3.92, 7.36], [0.02, 3.91, 10.14], [1.97, 5.86, 10.27], [1.95, 5.84, 12.99], [0.0, 3.89, 12.99], [0.0, 3.89, 15.74], [1.95, 5.84, 15.74], [1.95, 5.84, 18.49], [0.0, 3.89, 18.49], [0.0, 3.89, 21.24], [1.95, 5.84, 21.24], [1.81, 5.92, 23.88], [7.8, 3.84, 24.25], [7.71, 3.53, 27.05], [1.98, 6.04, 26.55], [1.95, 9.75, 7.57], [0.01, 7.81, 7.36], [0.02, 7.8, 10.14], [1.97, 9.75, 10.27], [1.95, 9.73, 12.99], [0.0, 7.78, 12.99], [0.0, 7.78, 15.74], [1.95, 9.73, 15.74], [1.95, 9.73, 18.49], [0.0, 7.78, 18.49], [0.0, 7.78, 21.24], [1.95, 9.73, 21.24], [1.95, 9.75, 24.08], [7.75, 7.98, 24.3], [7.67, 7.97, 27.04], [2.83, 9.02, 26.73], [1.95, 13.64, 7.57], [0.01, 11.7, 7.36], [0.02, 11.69, 10.14], [1.97, 13.64, 10.27], [1.95, 13.62, 12.99], [0.0, 11.67, 12.99], [0.0, 11.67, 15.74], [1.95, 13.62, 15.74], [1.95, 13.62, 18.49], [0.0, 11.67, 18.49], [0.0, 11.67, 21.24], [1.95, 13.62, 21.24], [1.94, 13.59, 24.1], [7.7, 11.78, 23.99], [0.69, 12.1, 26.38], [3.26, 13.61, 26.84], [5.84, 1.97, 7.57], [3.9, 0.03, 7.36], [3.91, 0.02, 10.14], [5.86, 1.97, 10.27], [5.84, 1.95, 12.99], [3.89, 0.0, 12.99], [3.89, 0.0, 15.74], [5.84, 1.95, 15.74], [5.84, 1.95, 18.49], [3.89, 0.0, 18.49], [3.89, 0.0, 21.24], [5.84, 1.95, 21.24], [5.65, 2.09, 23.84], [3.72, 15.55, 23.96], [3.88, 0.64, 28.12], [5.82, 1.58, 26.34], [5.84, 5.86, 7.57], [3.9, 3.92, 7.36], [3.91, 3.91, 10.14], [5.86, 5.86, 10.27], [5.84, 5.84, 12.99], [3.89, 3.89, 12.99], [3.89, 3.89, 15.74], [5.84, 5.84, 15.74], [5.84, 5.84, 18.49], [3.89, 3.89, 18.49], [3.89, 3.89, 21.24], [5.84, 5.84, 21.24], [5.83, 5.84, 23.99], [3.79, 4.02, 23.84], [4.93, 3.41, 27.9], [5.65, 5.81, 26.62], [5.84, 9.75, 7.57], [3.9, 7.81, 7.36], [3.91, 7.8, 10.14], [5.86, 9.75, 10.27], [5.84, 9.73, 12.99], [3.89, 7.78, 12.99], [3.89, 7.78, 15.74], [5.84, 9.73, 15.74], [5.84, 9.73, 18.49], [3.89, 7.78, 18.49], [3.89, 7.78, 21.24], [5.84, 9.73, 21.24], [5.7, 9.72, 24.1], [3.88, 7.77, 23.87], [4.91, 7.9, 28.04], [6.05, 10.25, 26.88], [5.84, 13.64, 7.57], [3.9, 11.7, 7.36], [3.91, 11.69, 10.14], [5.86, 13.64, 10.27], [5.84, 13.62, 12.99], [3.89, 11.67, 12.99], [3.89, 11.67, 15.74], [5.84, 13.62, 15.74], [5.84, 13.62, 18.49], [3.89, 11.67, 18.49], [3.89, 11.67, 21.24], [5.84, 13.62, 21.24], [5.64, 13.68, 24.13], [3.85, 11.65, 24.01], [3.88, 11.32, 28.2], [6.41, 13.82, 27.05], [5.6, 3.1, 40.68], [5.0, 5.76, 40.08], [7.74, 1.81, 39.57], [7.14, 4.45, 39.52], [2.58, 1.82, 39.27], [1.8, 4.38, 38.61], [4.77, 3.13, 38.22], [3.95, 5.63, 37.83], [7.31, 3.08, 37.49], [6.53, 5.74, 37.15], [1.76, 1.85, 36.7], [0.95, 4.56, 36.26], [4.29, 1.95, 35.99], [3.5, 4.42, 35.59], [6.47, 3.13, 35.11], [5.68, 5.63, 34.73], [1.26, 3.04, 34.44], [0.49, 5.74, 34.05], [3.48, 1.84, 33.57], [2.67, 4.54, 33.15], [6.05, 1.93, 32.9], [5.24, 4.41, 32.49], [0.45, 3.13, 31.96], [7.46, 5.69, 31.65], [3.03, 3.04, 31.33], [2.21, 5.76, 30.87], [5.2, 1.83, 30.54], [4.36, 4.57, 29.99], [7.56, 1.91, 29.59], [6.93, 4.45, 29.59], [2.04, 3.07, 29.02], [1.26, 5.49, 28.51], [5.6, 8.29, 40.68], [5.0, 10.95, 40.08], [7.74, 6.99, 39.57], [7.14, 9.64, 39.52], [2.58, 7.0, 39.27], [1.8, 9.57, 38.61], [4.77, 8.32, 38.22], [3.95, 10.81, 37.83], [7.31, 8.27, 37.49], [6.53, 10.93, 37.15], [1.76, 7.03, 36.7], [0.95, 9.75, 36.26], [4.29, 7.13, 35.99], [3.5, 9.61, 35.59], [6.47, 8.32, 35.11], [5.68, 10.82, 34.73], [1.26, 8.23, 34.44], [0.49, 10.92, 34.05], [3.47, 7.03, 33.56], [2.67, 9.72, 33.14], [6.05, 7.14, 32.92], [5.23, 9.61, 32.47], [0.45, 8.33, 31.92], [7.45, 10.84, 31.62], [3.01, 8.21, 31.3], [2.25, 10.95, 30.87], [5.23, 7.0, 30.6], [4.45, 9.63, 30.01], [7.63, 7.1, 29.54], [6.97, 9.69, 29.35], [2.03, 8.52, 28.97], [1.26, 10.99, 28.47], [5.6, 13.48, 40.68], [5.0, 0.57, 40.08], [7.74, 12.18, 39.57], [7.14, 14.83, 39.52], [2.58, 12.19, 39.27], [1.8, 14.75, 38.61], [4.77, 13.51, 38.22], [3.95, 0.44, 37.83], [7.31, 13.45, 37.49], [6.53, 0.55, 37.15], [1.76, 12.22, 36.7], [0.95, 14.93, 36.26], [4.29, 12.32, 35.99], [3.5, 14.8, 35.59], [6.47, 13.51, 35.11], [5.68, 0.44, 34.73], [1.26, 13.42, 34.44], [0.49, 0.55, 34.05], [3.46, 12.22, 33.56], [2.67, 14.92, 33.16], [6.04, 12.32, 32.92], [5.23, 14.8, 32.49], [0.44, 13.53, 32.03], [7.43, 0.46, 31.59], [2.99, 13.43, 31.31], [2.25, 0.56, 30.89], [5.19, 12.21, 30.6], [4.48, 14.76, 30.03], [7.64, 12.32, 29.74], [6.95, 14.76, 29.3], [2.08, 13.54, 28.93], [1.29, 0.49, 28.53]], "largest_force_eV_per_A": 0.063}, "notes_on_the_results": {"warnings": ["The joined cell has rearranged, moving an atom of Ag in AgCl by 1.7 Å, and another search could end elsewhere."]}, "run_times": ["structure search with the learned potential PET-MAD and D3 (224 atoms): 456 s on 16 vCPUs (AMD EPYC).", "r²SCAN+rVV10 potentials and edges of a bulk crystal in our DFT code (2 atoms): 7 s on 16 vCPUs (Intel Xeon).", "HSE06 band edges of a bulk crystal in our DFT code (2 atoms): 9 s on 16 vCPUs (Intel Xeon).", "r²SCAN+rVV10 relaxation of a slab in our DFT code, 5 runs (96 to 224 atoms): 75 to 2,463 s each on 16 vCPUs (Intel Xeon).", "r²SCAN+rVV10 single point of a slab in our DFT code, 2 runs (224 atoms): 429 to 435 s each on 60 vCPUs (AMD EPYC, Intel Xeon).", "r²SCAN+rVV10 single point of a slab in our DFT code, 3 runs (96 to 128 atoms): 93 to 204 s each on 16 vCPUs (Intel Xeon)."]}